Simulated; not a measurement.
{"film": "amorphous In–W–Zn oxide (In:W:Zn = 3:1:2)", "defect": "one H in an oxygen vacancy", "series": "Single H atoms in oxygen vacancies in amorphous In–W–Zn oxide (In:W:Zn = 3:1:2), from site to site", "method": "Plane-wave PAW DFT in our DFT code, at the one k-point (¼, ¼, ¼) and at the film's own fixed lattice. r²SCAN found the structures, with the middle of a smooth cutoff at 330 eV in the searches and then at 540 eV. HSE06, DD-PBE0 and HISS are single points at those structures, at 510 eV. DD-PBE0 has 1/ε∞ = 0.254 of exact exchange, by the film's calculated ε∞, and HISS is a double range-separated hybrid. An even number of electrons was relaxed without spin, and then tested for a lower magnetic state in r²SCAN, but in the hybrids' single points only at saddles with a narrow gap, and where W has about a fifth or more of r²SCAN's highest filled level. \"HSE06, relaxed\" is no single point, but has each structure converged again in HSE06. At each charge DFT relaxed starting structures about the site, and for a full shell that stayed there a learned potential proposed more. The lowest form at the site was taken, which needn't be the lowest in the cell. Where hops were searched, it then settled, step by step, into any lower minimum that it reaches with its electrons kept, either over less than 0.2 eV or, if that minimum is no hop away, by a way no higher than its lowest hop. Values are for the settled form unless they say otherwise. No search was made for single electrons on one or two W ions, which r²SCAN may not hold. Only forms with the H on metal were searched, and a hydroxyl beside trapped electrons may lie lower, as one did by 1.1 eV in r²SCAN in a cell of amorphous SnO₂. Further electrons count as the defect's if a metal within 4.2 Å of the H has a good share of them, so their trap may be a new bond beside it. Some starts at −1 moved metals, an O or the H by 1 to 3 Å to make room for one, and how fast such a form arises is unknown. The learned potential followed up only the first round of those starts, and only where that gave a new or lower form. A hop moves an O or H by over 1.5 Å to another site, or changes what an H is bonded to. It keeps any trapped electrons at every minimum and saddle on its way, and in r²SCAN has a barrier back of at least 0.15 eV. Its barrier is r²SCAN's highest saddle over the start, with no zero-point energy or correction for images. Where it has several, those within 0.1 eV of that one were tested too, and some lower ones, as where its prefactor is large. Its rate adds the waiting time over any of them that lengthens the wait by a quarter or more in some method. An untested one may still be the slowest. A rate is along that one way, and counts no time in any minimum but the start. A hop's end may fall further. A single hop may be undone, so these aren't the activation energies of diffusion. Climbing-image nudged elastic bands (NEBs) ran towards the likeliest neighbouring minima. A saddle was sought at each hump, and any that converged was relaxed down both sides, until saddles, or NEBs with no hump, joined the two ends, or a few rounds had run. The lowest hops found are given, with each sort of end in turn. Rates are from harmonic transition-state theory with quantum modes and no thermal expansion, times Skodje and Truhlar's tunnelling factor for a parabolic barrier. A prefactor is one saddle's rate divided by exp(−barrier/kT), so it includes the zero-point energy, which the barrier leaves out. Every method's rate has r²SCAN's prefactor, in which any other mode within 15 cm⁻¹ of zero counts as 15. The modes are the whole cell's, at the lower cutoff. Structures and charges are r²SCAN's. A metal counts as bonded to O and to H within 2.65 and 2.45 Å for In, 2.55 and 2.25 Å for W and 2.5 and 2.25 Å for Zn. A bond to O is broken or made if it passes that by 0.15 Å on both sides. Coordinates are in Å from the O, the vacant site, the H or the middle of two H.", "film's_making": "The film is modelled by 6 cubic and periodic cells of 155 atoms, with no surface and no hydrogen of their own. They're fully oxidised (In at +3, W at +6, Zn at +2), so no cation dopes them, and they have no carriers. A learned potential cooled each from a melt, at 30 K/ps from 1,900 to 700 K, at no pressure. Its cations began mixed at random, and cells so small can't show whether they would separate. r²SCAN relaxed the cells to zero pressure, though a cube keeps a shear stress, mostly of 1 to 2 GPa, and aged them: it put a vacancy (neutral, and +2) or a proton at each O, or a hydride beside each metal atom, relaxed, undid that and relaxed again, and kept forms that were over 0.04 eV lower with no O–O or metal–metal bond. A wider search can still find lower ones. A sputtered or ALD film isn't made so, and its structure may differ.", "known_errors": "A random sample of defects was repeated, across some tens of amorphous oxides of In or Sn with various other cations. At the same structures, 55 r²SCAN barriers differed in VASP by 0.04 eV (root mean square; 5% of their mean). Against the RPA at the same structures, 227 barriers differed by 14% of their mean in r²SCAN, 8% in HSE06, 7% in DD-PBE0 and 18% in HISS (root mean squares). On average r²SCAN's were 7% lower, and HISS's 7% higher. The following tests are of the same methods in amorphous In–Ga–Zn oxides, and not in this film. At 34 sites r²SCAN's search was repeated with twice the effort and another seed. Of their 50 lowest barriers, 37 stayed within 0.05 eV. The rest moved by a median of 24%, and three several-fold, mostly as the defect began in another form. At the full cutoff and with opposite finite differences, 12 hops' r²SCAN prefactors moved by 0.08 of a decade (root mean square; 20%), but the harmonic approximation itself wasn't tested. Converged again in cells eight times as large, in r²SCAN at the lower cutoff, 61 barriers moved by 0.10 eV (root mean square; 12% of their mean), and most where the defect rearranges the film widely. Nine more had saddles whose filled level lay over r²SCAN's conduction edge or within 0.3 eV of it, and at least four of those ionised. Even with their electrons kept at the defect, the nine fell by 25% on average (17% in HSE06 at those structures), and two by over 75%.", "lab_check": "Nothing that this method gives for defects in this film has been checked against measurements. Against six measured amorphous oxides with Sn or Mg, HSE06's gaps were on average 31% too narrow, and HISS's and DD-PBE0's 12 and 15% off (root mean squares). What follows is of the same method in oxides of In, Ga and Zn alone. We found no measured barrier or rate that is known to be this defect's, so these values are unchecked. Models of films' anneals and transistors' drift that were built on like calculations have missed their tests against measurements.", "cell": {"atoms": "In30 W10 Zn20 O95", "side_Å": 12.64, "film's_density_g/cm³": 6.67}, "site": "cell 2, site 113 (In3Zn), an O that was chosen at random, apart from its cell's others", "charges": [{"charge": "+1", "start": {"vacant_O_site_in_the_perfect_film": {"its_metals_(and_how_many_O_each_has)": "Zn at 2.01 Å (4 O), In at 2.14 Å (6 O), In at 2.15 Å (6 O), In at 2.23 Å (5 O)", "Bader_charge_e": -1.28, "electron's_potential_energy_over_the_mean_at_O_eV": 0.43}, "hydrogen_is": "H on metal", "hydrogen": [{"nearest_O_Å": 2.533, "its_metals": "Zn at 1.68 Å (3 O), In at 1.89 Å (5 O)", "Bader_charge_e": -0.45}]}, "search": "36 relaxations at neighbouring places, 18 NEBs and 21 saddles", "ionising": "It can give electrons to the conduction band, as it becomes a hydroxyl. In r²SCAN the lowest such way found has its top 1.99 eV over the start. That is only an upper bound, and has no rate, since the band lies well over its true edge at this k-point.", "hops": [{"hop": "from H on metal to a hydroxyl", "saddles_on_the_way": 1, "H_moves_Å": [1.75], "film's_change": {"furthest_move": "In by 0.23 Å"}, "saddle": {"its_unstable_mode_moves_most": "H", "hydrogen": [{"nearest_O_Å": 1.406, "next_O_Å": 2.63, "between_those_O_Å": 2.93, "nearest_O's_metals": "Zn at 1.99 Å (4 O), In at 2.16 Å (5 O), In at 2.26 Å (6 O)", "its_metals": "Zn at 1.85 Å (3 O), In at 2.42 Å (5 O)", "Bader_charge_e": -0.02}], "atoms_within_3.5_Å_of_the_moving_H_xyz": "H 0.00 0.00 0.00; O -0.21 1.23 -0.66; Zn 0.46 -0.51 1.71; In -0.81 -2.27 -0.17; In -2.19 0.48 -1.08; Zn 0.76 2.27 0.73; O -1.17 -1.17 -2.04; O 0.52 1.41 2.52; Zn 2.42 -1.86 -0.31; O -2.72 -1.40 0.27; O 2.22 -1.40 1.72; O -0.95 -1.03 2.95; O 3.33 -0.01 -0.44; Zn 0.57 -1.20 -3.17; In -0.10 2.17 -2.70; O 0.99 -3.30 -0.45; In -2.77 -0.33 2.09", "imaginary_wavenumber_cm⁻¹": 1295}, "end": {"hydrogen_is": "a hydroxyl", "hydrogen": [{"nearest_O_Å": 0.977, "next_O_Å": 2.54, "between_those_O_Å": 2.97, "nearest_O's_metals": "Zn at 2.06 Å (4 O), In at 2.28 Å (5 O), In at 2.30 Å (6 O)", "Bader_charge_e": 0.54}], "trapped_electrons": {"of_the_highest_filled_level": "Zn with 3 O has 16% (and gains 0.44 e), In with 5 O has 15% (and gains 0.52 e)", "closest_of_those_metals": "Zn–In at 2.79 Å, against 3.43 in the perfect film"}}, "end_over_the_start_eV": {"r²SCAN": 0.19, "HSE06": 0.19, "DD-PBE0": 0.21, "HISS": 0.48, "HSE06, relaxed": 0.19}, "barrier_eV": {"r²SCAN": 0.87, "HSE06": 0.97, "DD-PBE0": 0.99, "HISS": 1.28, "HSE06, relaxed": 0.97}, "barrier's_range_across_methods": {"eV": 0.41, "percent_of_their_mean": 40}, "zero-point_change_eV": -0.11, "rates": {"100 °C": {"prefactor_THz": 850.0, "log10_of_the_rate_per_second": {"r²SCAN": 3.2, "HSE06": 1.8, "DD-PBE0": 1.5, "HISS": -2.3, "HSE06, relaxed": 1.8}, "range_in_decades": 5.5, "H's_rate_over_D's": 4.5}, "250 °C": {"prefactor_THz": 220.0, "log10_of_the_rate_per_second": {"r²SCAN": 6.0, "HSE06": 4.9, "DD-PBE0": 4.8, "HISS": 2.0, "HSE06, relaxed": 4.9}, "range_in_decades": 3.9, "H's_rate_over_D's": 2.3}, "400 °C": {"prefactor_THz": 130.0, "log10_of_the_rate_per_second": {"r²SCAN": 7.6, "HSE06": 6.8, "DD-PBE0": 6.7, "HISS": 4.6, "HSE06, relaxed": 6.8}, "range_in_decades": 3.1, "H's_rate_over_D's": 1.9}}}, {"hop": "from H on metal to a hydroxyl", "saddles_on_the_way": 1, "H_moves_Å": [2.78], "film's_change": {"furthest_move": "Zn by 0.36 Å"}, "saddle": {"its_unstable_mode_moves_most": "H", "hydrogen": [{"nearest_O_Å": 1.368, "next_O_Å": 2.48, "between_those_O_Å": 3.27, "nearest_O's_metals": "Zn at 2.09 Å (3 O), In at 2.11 Å (5 O), In at 2.21 Å (5 O)", "its_metals": "Zn at 1.76 Å (3 O), In at 2.01 Å (5 O)", "Bader_charge_e": -0.03}], "atoms_within_3.5_Å_of_the_moving_H_xyz": "H 0.00 0.00 0.00; O -0.32 0.47 1.25; Zn 1.34 1.13 0.15; In -0.15 -0.79 -1.84; O -0.25 -2.46 -0.19; In -2.16 1.27 0.33; O -2.09 0.17 -1.48; O 2.97 0.15 -0.01; In 0.57 -0.09 3.08; O -2.44 -1.73 1.25; O 1.69 -1.79 -2.16; O 1.22 2.96 0.80", "imaginary_wavenumber_cm⁻¹": 1314}, "end": {"hydrogen_is": "a hydroxyl", "hydrogen": [{"nearest_O_Å": 0.979, "next_O_Å": 1.99, "between_those_O_Å": 2.94, "nearest_O's_metals": "Zn at 2.12 Å (3 O), In at 2.16 Å (6 O), In at 2.37 Å (5 O)", "Bader_charge_e": 0.6}], "trapped_electrons": {"of_the_highest_filled_level": "Zn with 3 O has 19% (and gains 0.47 e), In with 5 O has 15% (and gains 0.49 e)", "closest_of_those_metals": "Zn–In at 2.76 Å, against 3.43 in the perfect film"}}, "end_over_the_start_eV": {"r²SCAN": 0.2, "HSE06": 0.17, "DD-PBE0": 0.2, "HISS": 0.43, "HSE06, relaxed": 0.16}, "barrier_eV": {"r²SCAN": 1.38, "HSE06": 1.43, "DD-PBE0": 1.45, "HISS": 1.7, "HSE06, relaxed": 1.43}, "barrier's_range_across_methods": {"eV": 0.32, "percent_of_their_mean": 22}, "zero-point_change_eV": -0.08, "rates": {"100 °C": {"prefactor_THz": 370.0, "log10_of_the_rate_per_second": {"r²SCAN": -4.1, "HSE06": -4.7, "DD-PBE0": -5.0, "HISS": -8.4, "HSE06, relaxed": -4.7}, "range_in_decades": 4.3, "H's_rate_over_D's": 4.3}, "250 °C": {"prefactor_THz": 110.0, "log10_of_the_rate_per_second": {"r²SCAN": 0.7, "HSE06": 0.3, "DD-PBE0": 0.1, "HISS": -2.4, "HSE06, relaxed": 0.3}, "range_in_decades": 3.1, "H's_rate_over_D's": 2.2}, "400 °C": {"prefactor_THz": 71.0, "log10_of_the_rate_per_second": {"r²SCAN": 3.5, "HSE06": 3.2, "DD-PBE0": 3.0, "HISS": 1.1, "HSE06, relaxed": 3.1}, "range_in_decades": 2.4, "H's_rate_over_D's": 1.8}}}, {"hop": "H moves among the metals", "saddles_on_the_way": 1, "H_moves_Å": [3.6], "film's_change": {"furthest_move": "O by 0.93 Å", "move_over_0.5_Å": "4 O, 1 Zn and 1 In", "bonds_broken": "2 In–O", "bonds_made": "1 In–O and 1 Zn–O"}, "saddle": {"its_unstable_mode_moves_most": "H", "hydrogen": [{"nearest_O_Å": 2.421, "its_metals": "Zn at 1.57 Å (3 O), In at 2.41 Å (5 O)", "Bader_charge_e": -0.34}], "atoms_within_3.5_Å_of_the_moving_H_xyz": "H 0.00 0.00 0.00; Zn 0.89 1.24 -0.36; In -0.18 0.85 2.25; O -0.85 -2.03 -1.01; O -1.05 2.11 0.76; O 2.57 0.43 -0.88; In -0.85 -0.51 -2.61; O -1.60 -0.62 2.39; O 2.03 -1.52 1.70; O -3.02 -1.27 0.41; O 1.04 -1.26 -2.87; O -2.51 0.66 -2.08; Zn 3.17 -1.06 0.19; O 1.47 3.01 -0.49; In -2.81 2.00 -0.36; In 1.23 -2.93 -1.44", "imaginary_wavenumber_cm⁻¹": 412}, "end": {"hydrogen_is": "H on metal", "hydrogen": [{"nearest_O_Å": 2.327, "its_metals": "Zn at 1.74 Å (3 O), In at 1.79 Å (4 O)", "Bader_charge_e": -0.36}]}, "end_over_the_start_eV": {"r²SCAN": 1.03, "HSE06": 0.91, "DD-PBE0": 0.91, "HISS": 0.85, "HSE06, relaxed": 0.9}, "barrier_eV": {"r²SCAN": 1.56, "HSE06": 1.5, "DD-PBE0": 1.5, "HISS": 1.43, "HSE06, relaxed": 1.49}, "barrier's_range_across_methods": {"eV": 0.14, "percent_of_their_mean": 9}, "zero-point_change_eV": 0.08, "rates": {"100 °C": {"prefactor_THz": 0.045, "log10_of_the_rate_per_second": {"r²SCAN": -10.5, "HSE06": -9.5, "DD-PBE0": -9.5, "HISS": -8.6, "HSE06, relaxed": -9.4}, "range_in_decades": 1.8, "H's_rate_over_D's": 1.5}, "250 °C": {"prefactor_THz": 0.063, "log10_of_the_rate_per_second": {"r²SCAN": -4.3, "HSE06": -3.6, "DD-PBE0": -3.6, "HISS": -3.0, "HSE06, relaxed": -3.5}, "range_in_decades": 1.3, "H's_rate_over_D's": 1.4}, "400 °C": {"prefactor_THz": 0.073, "log10_of_the_rate_per_second": {"r²SCAN": -0.8, "HSE06": -0.3, "DD-PBE0": -0.3, "HISS": 0.2, "HSE06, relaxed": -0.3}, "range_in_decades": 1.0, "H's_rate_over_D's": 1.4}}}]}], "note_on_the_runs": "A run of rough relaxations has up to four, with the time of all and the steps of the longest.", "run_times": ["rough r²SCAN relaxations of a search, in our DFT code, 9 runs (155 atoms): 517 to 1,995 s each on 4 vCPUs (AMD EPYC, AMD EPYC 9755, Intel Xeon).", "rough r²SCAN bands, with their saddles and descents, in our DFT code, 18 runs (155 atoms): 253 to 3,937 s each on 4 vCPUs (AMD EPYC, AMD EPYC 9755, Intel Xeon).", "r²SCAN saddle search and single point, in our DFT code, 4 runs (155 atoms): 249 to 427 s each on 8 vCPUs (AMD EPYC, AMD EPYC 9755).", "single points in HSE06, DD-PBE0, HISS, with the search for lower states, in our DFT code, 6 runs (155 atoms): 44 to 86 s each on one H100.", "HSE06 saddle search and single point, in our DFT code, 3 runs (155 atoms): 36 to 42 s each on one H100.", "r²SCAN relaxation and single point, in our DFT code, 3 runs (155 atoms): 333 to 492 s each on 8 vCPUs (AMD EPYC 9755).", "HSE06 relaxation and single point, in our DFT code, 3 runs (155 atoms): 25 to 28 s each on one H100.", "the whole cell's rough r²SCAN force constants, by finite differences, in our DFT code, 4 runs (155 atoms): 163 to 206 s each on one H100."]}